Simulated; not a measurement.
{"reaction": "In(CH3)3 + BCl3 → In(CH3)2Cl + BCl2CH3", "what": "Exchange of ligands in the gas: CH3 on In changes places with Cl on the B of BCl3.", "about": "One reaction of two uncharged molecules in the gas. The first is a precursor for atomic layer or chemical vapour deposition, a fragment of one or the product of its earlier exchanges, and the other a co-reactant, etchant, by-product or radical that it may meet. Such reactions run where doses overlap, and are only analogues of those on a surface. The reaction was listed by rule, so the same pair may react faster in another way, and its molecules may never have been made. Each is taken as a monomer, though some, such as BH3 and many of Al's, dimerise. Formulas show which atoms are joined, and no multiple bonds.", "method": {"program": "PySCF 2.15.1, in Gaussian basis sets with density fitting. Elements beyond Kr have scalar-relativistic core potentials, and lighter ones no relativity.", "search": "The learned potential OrbMol-v2 searched each molecule's shapes, conformers and spins. It sought the path from random guesses with the bonds half made, and by drawing the free molecules together, and followed each saddle down on both sides. Isomers of one complex are taken to interconvert freely.", "structures": "The lowest few forms of each molecule and the lowest path's saddles were relaxed in ωB97X-D3(BJ), in def2-TZVP with def2-SVP on C and H. So were that path's intermediates, and the reactants' complex and the deepest one where the potential binds them by over 34 kJ/mol, in one whole spin. That functional also gave the harmonic vibrations (by finite differences), the dipoles, the Mayer bond orders and the Hirshfeld charges, whose free atoms are spherical, spin-restricted Hartree–Fock ones.", "energies": "Single points on those structures in def2-TZVPD, with no counterpoise correction. ωB97M-V is the main method, and each molecule has the spin that is lowest in it. Open shells are unrestricted, and so is a singlet saddle, pair's complex or molecule with a partly filled d shell, where ωB97X-D3(BJ) finds that lower. Those states were tested for stability only in that functional, from which the others start. The d⁰ molecules of Cr, Ru and Os were tested too, unless a doubt says otherwise, but are taken as open shells only where all four functionals prefer that by 8 kJ/mol or more, since exact exchange favours it. Other singlet molecules are restricted and untested. r²SCAN has no exact exchange, and usually puts barriers too low. Spin–orbit coupling is left out, but for the levels of free O, OH and halogen atoms, which are from separate first-order PBE0 runs in our DFT code.", "CCSD(T)": "On restricted Hartree–Fock orbitals with a frozen core, in def2-TZVPP, plus MP2's change on going to def2-QZVPP. It isn't extrapolated to a complete basis. Transition metals' outer s and p shells, and the d shells of Ga to Br and In to I, are correlated in these valence bases with no counterpoise correction, which overbinds their saddles and complexes (by up to 26 kJ/mol, or 39%, in a few tests in MP2).", "thermal_terms": "Ideal gases at 1 bar, of rigid rotors with unscaled harmonic vibrations, each in one conformer. The entropy of modes under about 100 cm⁻¹ is damped by Grimme's formula. All the methods share these terms.", "rates": "Transition-state theory from the free reactants over each saddle, with Eckart's tunnelling. That is in series with their meeting, as hard spheres 5 Å across, and with the products' parting, by detailed balance with such a meeting (or for a single product, with its falling apart at kT/h). They're forward rates, in the limit of high pressure, with any complex in a steady state. An error of 10 kJ/mol changes one eightfold at 300 °C. The shared entropies' error can be tenfold too, and isn't in the spread."}, "known_errors": ["Against measurements on small molecules, ωB97M-V missed three of our five marks. Its reaction enthalpies are off by 7 kJ/mol on average (8%) in 27 cases with no transition metal, which passed, and by 20 (24%) in 14 with one, which missed. Its 16 rates of abstraction are off threefold on average, which passed. Its 12 other rates are off twentyfold, and their changes between like cases by 106%, which missed. The worst are its only two of transition metals: Ti(NMe2)4 with NH3 is ten million times too slow, for no known reason, and Fe(CO)4 with H2, which changes spin, 20,000 times too fast. Its 20 activation energies are off by 7 kJ/mol (42%), which missed. In that order CCSD(T), which lacks that Ti case, is off by 6%, 16%, elevenfold, eightfold and 21%. Four more cases have no calculated rate. Nearly all the rates are of silanes and germanes, and none is of Mo, W, Ru, Rh or Ir, nor of an exchange between centres, a silylation, an addition to an oxo or a transfer of O.", "In 47 random cases with a rate, most of them small, a separate search from other random starts gave one over ten times higher in 1 (2%), by 300,000 times, and over ten times lower in 2.", "DFT refines only the potential's lowest saddle for a stage, unless that fails. "], "molecules": {"In(CH3)3": {"spin": "singlet", "reacting_bonds": ["In–C 2.15 Å, order 1.03"], "charges_e": ["In +0.60"], "dipole_D": 0.01, "symmetry_number": 6}, "BCl3": {"spin": "singlet", "reacting_bonds": ["B–Cl 1.74 Å, order 1.33"], "charges_e": ["B +0.16"], "dipole_D": 0.0, "symmetry_number": 6}, "In(CH3)2Cl": {"spin": "singlet", "reacting_bonds": ["In–Cl 2.36 Å, order 0.92"], "charges_e": ["In +0.62"], "dipole_D": 3.84, "symmetry_number": 2}, "BCl2CH3": {"spin": "singlet", "reacting_bonds": ["B–C 1.56 Å, order 1.21"], "charges_e": ["B +0.18"], "dipole_D": 1.52, "symmetry_number": 2}}, "reaction_enthalpy_at_298_K_kJ_mol": {"ωB97M-V": -103.3, "PW6B95-D3(BJ)": -105.0, "PBE0-D3(BJ)": -104.6, "r²SCAN-D4": -106.9, "CCSD(T)": -100.9, "range": "6.0 kJ/mol, 6% of their mean size", "signs": "agree"}, "of_which_zero_point_kJ_mol": 5.7, "reaction_entropy_at_298_K_J_mol_K": 2.5, "ωB97M-V_reaction_free_energy_at_1_bar_kJ_mol": {"100 °C": -104.2, "200 °C": -104.3, "300 °C": -104.3, "400 °C": -104.3}, "paths": [{"whole_spin": "singlet", "tries": 128, "path": "The lowest found. A lower one may exist.", "stages": [{"imaginary_mode_cm-1": "318i", "enthalpy_over_the_free_reactants_at_298_K_kJ_mol": {"ωB97M-V": 15.5, "PW6B95-D3(BJ)": 16.5, "PBE0-D3(BJ)": 14.2, "r²SCAN-D4": 11.4, "CCSD(T)": 11.9, "range": "5.1 kJ/mol, 37% of their mean size", "signs": "agree"}, "of_which_zero_point_kJ_mol": 5.5, "entropy_at_298_K_J_mol_K": -182.3, "parting": ["In–C 2.23 Å, order 0.78", "B–Cl 1.81 Å, order 1.09"], "forming": ["In–Cl 2.73 Å, order 0.22", "B–C 2.44 Å, order 0.28"], "charge_on_the_first_reactants_atoms_e": 0.0, "structure_Å": "In 0.00 0.00 0.00; C -2.08 -0.81 0.04; H -2.84 -0.72 0.82; H -2.35 -0.03 -0.70; H -2.17 -1.78 -0.47; C 0.39 1.75 1.16; H 0.93 1.46 2.07; H -0.55 2.23 1.46; H 1.01 2.47 0.60; C 0.97 -0.81 -1.72; H 0.78 -1.89 -1.79; H 0.58 -0.34 -2.64; H 2.06 -0.65 -1.69; Cl -2.11 -3.15 2.01; B -1.11 -1.72 2.09; Cl -1.49 -0.44 3.23; Cl 0.66 -1.99 1.76"}], "lowest_complexes_found": [{"what": "the products' complex", "enthalpy_over_the_free_reactants_at_298_K_kJ_mol": {"ωB97M-V": -150.1, "PW6B95-D3(BJ)": -149.0, "PBE0-D3(BJ)": -154.3, "r²SCAN-D4": -154.5, "range": "5.5 kJ/mol, 4% of their mean size", "signs": "agree"}, "entropy_at_298_K_J_mol_K": -180.8, "parting": ["In–C 3.95 Å, order 0.00", "B–Cl 1.97 Å, order 0.82"], "forming": ["In–Cl 2.58 Å, order 0.43", "B–C 1.58 Å, order 1.26"], "other_bonds_between_the_two": ["In–Cl 2.58 Å, order 0.43"], "charge_on_the_first_reactants_atoms_e": 0.22}]}], "rates": {"°C": [100, 200, 300, 400], "log10_rate_constant_cm3_per_molecule_and_s": {"ωB97M-V": [-18.1, -17.5, -17.0, -16.6], "PW6B95-D3(BJ)": [-18.2, -17.6, -17.1, -16.7], "PBE0-D3(BJ)": [-17.9, -17.3, -16.9, -16.5], "r²SCAN-D4": [-17.5, -17.0, -16.6, -16.3], "CCSD(T)": [-17.6, -17.1, -16.7, -16.4], "range": [0.7, 0.6, 0.5, 0.4]}, "ωB97M-V_log10_chance_per_collision": [-8.5, -7.9, -7.5, -7.2], "ωB97M-V_limited_at_300_°C_by": "a saddle", "ωB97M-V_tunnelling_factor_at_the_highest_saddle": [1.1, 1.0, 1.0, 1.0]}, "run_times": ["search over shapes, conformers and spins, with the learned potential OrbMol-v2, 4 runs (4 to 13 atoms): 11 to 24 s each on 4 vCPUs (AMD EPYC).", "ωB97X-D3(BJ) relaxations and vibrations, and single points in four functionals, in PySCF, 4 runs (4 to 13 atoms): 66 to 356 s each on 4 vCPUs (AMD EPYC).", "search for a reaction's path, with the learned potential OrbMol-v2, 2 runs (17 atoms): 476 to 546 s each on 16 vCPUs (AMD EPYC).", "ωB97X-D3(BJ) saddle search and vibrations, and single points in four functionals, in PySCF (17 atoms): 1,057 s on 8 vCPUs (AMD EPYC).", "ωB97X-D3(BJ) relaxation of a complex, its vibrations, and single points in four functionals, in PySCF (17 atoms): 1,233 s on 8 vCPUs (AMD EPYC).", "CCSD(T) in a triple-zeta basis, and MP2 in that and a quadruple-zeta one, in PySCF (17 atoms): 2,992 s on 32 vCPUs (Intel Xeon).", "CCSD(T) in a triple-zeta basis, and MP2 in that and a quadruple-zeta one, in PySCF, 3 runs (7 to 13 atoms): 103 to 517 s each on 8 vCPUs (AMD EPYC).", "CCSD(T) in a triple-zeta basis, and MP2 in that and a quadruple-zeta one, in PySCF (4 atoms): 63 s on 4 vCPUs (AMD EPYC)."]}